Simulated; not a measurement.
{"series": "Paramagnetic pairs with an interstitial O in bixbyite In₂O₃, at the charge +1", "what_changes": "its partner (a small v is a vacancy)", "about": "These values are gathered from the members' own records, and the series may have further members that aren't given here. A pair of members is compared in the methods that have both. The methods disagree on it if two put it in opposite orders, each by more than any stated margin, and it's otherwise too close to tell if one is within that margin. Signs are counted likewise. A percentage is null where the mean size is within the margin. Agreement between methods doesn't show that they're right.", "quantities": [{"quantity": "the principal hyperfine coupling of ¹¹⁵In, for the shell and along the axis where it's largest in HSE06, in MHz", "methods_and_checks": ["These are calculated by DFT in VASP, in HSE06, a dielectric-dependent PBE0, r²SCAN and PBEsol, all at HSE06's static structure, with no spin–orbit coupling. Even in the hybrids, a small isotropic part can be off by tens of per cent or more for that reason, as each record's tests on radicals show. Each cell has one k-point. For the same spin density a coupling goes as 1/S. Against measured couplings, HSE06's median error in size was 7% for nuclei other than transition-metal guests' own, which passed our check, and 39% for those, which missed it: d³ and d⁵ ions were too small, and the d⁷ and d⁸ ions of Co, Ni and Cu too large."], "members": [{"member": "Ga_In, S = 1/2", "note": "on site 2 of In's 2 kinds (6 O at a mean 2.19 Å in the crystal)", "HSE06": -22.2, "DD-PBE0": -21.9, "r²SCAN": -28.7, "PBEsol": -24.9}, {"member": "O_i, S = 1/2", "HSE06": -34.2, "DD-PBE0": -34.6, "r²SCAN": -47.6, "PBEsol": -38.5}], "agreement": {"margin": 1.0, "all methods": {"on_each_member's_sign": {"agree": 2, "disagree": 0}, "on_each_pair's_order": {"agree": 1, "disagree": 0}}, "DD-PBE0 against HSE06": {"on_each_member's_sign": {"agree": 2, "disagree": 0}, "on_each_pair's_order": {"agree": 1, "disagree": 0}, "mean_difference": -0.05, "mean_absolute_difference_as_percent_of_the_mean_size": 1.2, "mean_absolute_difference_in_changes_between_members_as_percent_of_their_mean_size": 5.8}, "r²SCAN against HSE06": {"on_each_member's_sign": {"agree": 2, "disagree": 0}, "on_each_pair's_order": {"agree": 1, "disagree": 0}, "mean_difference": -9.95, "mean_absolute_difference_as_percent_of_the_mean_size": 35.3, "mean_absolute_difference_in_changes_between_members_as_percent_of_their_mean_size": 57.5}, "PBEsol against HSE06": {"on_each_member's_sign": {"agree": 2, "disagree": 0}, "on_each_pair's_order": {"agree": 1, "disagree": 0}, "mean_difference": -3.5, "mean_absolute_difference_as_percent_of_the_mean_size": 12.4, "mean_absolute_difference_in_changes_between_members_as_percent_of_their_mean_size": 13.3}}}, {"quantity": "the principal hyperfine coupling of ¹⁷O, for the shell and along the axis where it's largest in HSE06, in MHz", "methods_and_checks": ["These are calculated by DFT in VASP, in HSE06, a dielectric-dependent PBE0, r²SCAN and PBEsol, all at HSE06's static structure, with no spin–orbit coupling. Even in the hybrids, a small isotropic part can be off by tens of per cent or more for that reason, as each record's tests on radicals show. Each cell has one k-point. For the same spin density a coupling goes as 1/S. Against measured couplings, HSE06's median error in size was 7% for nuclei other than transition-metal guests' own, which passed our check, and 39% for those, which missed it: d³ and d⁵ ions were too small, and the d⁷ and d⁸ ions of Co, Ni and Cu too large."], "members": [{"member": "Ga_In, S = 1/2", "note": "on site 2 of In's 2 kinds (6 O at a mean 2.19 Å in the crystal)", "HSE06": -249.0, "DD-PBE0": -245.0, "r²SCAN": -259.0, "PBEsol": -187.0}, {"member": "O_i, S = 1/2", "HSE06": -251.0, "DD-PBE0": -247.0, "r²SCAN": -257.0, "PBEsol": -182.0}], "agreement": {"margin": 1.0, "all methods": {"on_each_member's_sign": {"agree": 2, "disagree": 0}, "on_each_pair's_order": {"agree": 0, "disagree": 1}}, "DD-PBE0 against HSE06": {"on_each_member's_sign": {"agree": 2, "disagree": 0}, "on_each_pair's_order": {"agree": 1, "disagree": 0}, "mean_difference": 4.0, "mean_absolute_difference_as_percent_of_the_mean_size": 1.6, "mean_absolute_difference_in_changes_between_members_as_percent_of_their_mean_size": 0.0}, "r²SCAN against HSE06": {"on_each_member's_sign": {"agree": 2, "disagree": 0}, "on_each_pair's_order": {"agree": 0, "disagree": 1}, "mean_difference": -8.0, "mean_absolute_difference_as_percent_of_the_mean_size": 3.2, "mean_absolute_difference_in_changes_between_members_as_percent_of_their_mean_size": 200.0}, "PBEsol against HSE06": {"on_each_member's_sign": {"agree": 2, "disagree": 0}, "on_each_pair's_order": {"agree": 0, "disagree": 1}, "mean_difference": 65.5, "mean_absolute_difference_as_percent_of_the_mean_size": 26.2, "mean_absolute_difference_in_changes_between_members_as_percent_of_their_mean_size": 350.0}}}]}